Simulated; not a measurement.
{"material": "Pm-3m VIr₃(110) on R-3m RbErO₂(10-14)", "family": "metals on semiconductors and insulators", "design": {"substrate": "RbErO2", "film": "VIr3", "fit": 1}, "method": "One abrupt interface between two stoichiometric slabs in vacuum, at 0 K, with the film strained to the substrate. Indices are on the axes of each space group's standard setting. Each crystal was relaxed beforehand in r²SCAN+rVV10 in VASP. The learned potential PET-MAD ranked its faces and endings, and with D3 chose the arrangement, and but for magnetic metals and some other magnets set the film's thinning and inner displacements and each slab's far face, which DFT holds as they are. r²SCAN+rVV10 in our DFT code (PAW, 480 eV, dipole correction) relaxed up to 6 Å on each side of the interface, and the same atoms of each slab alone, for up to three pairs of endings. The values are those of the pair with the highest work of separation less the cost of its two cuts, which is the potential's less what the bare slabs gain in DFT. Band edges are those of the unstrained bulk crystals in HSE06, plus any spin–orbit shift from r²SCAN in VASP, lined up by the atoms' potentials in each slab's middle, and followed to the interface along any field there.", "check_against_measurements": {"summary": "The barriers were compared with published measurements on 249 pairs, whatever face was measured and with a pair's two barriers related by its measured gap, and were 0.45 eV off for electrons and 0.53 for holes (root mean square), with the largest misses on wide gaps. Their differences between two substrates under one metal beat predicting none, though for electrons only narrowly without the gaps of over 5 eV, but those between two metals on one substrate didn't: they were 0.44 eV off against 0.38, though 70% of those measured at 0.2 eV or more had the right sign. The works were compared with those of 62 pairs, mostly from liquid drops on ceramics or glass and then raised by 28% (the median by which the solid metals' calculated surface energies exceed their liquids' measured surface tensions), and were 0.76 J/m² too high on average, most of all on nitrides, SiC and diamond, and their differences were worse than predicting none (1.04 against 0.54 J/m²). The dipole is unchecked. Where two metals' barriers were calculated to differ by 0.65 eV or more, the measured difference was typically a third of that, so a ranking of metals is the calculation's, and may not hold in real contacts. The 25 electron barriers that were calculated at 0.6 eV or less, with 1.5 eV or more for holes, were 0.5 eV too low on average. About a fifth of the library was added after this comparison: most of its magnets, ordered alloys and semimetals, every crystal of over 24 atoms, and those with Pr, Nd or a noble gas. Eleven electron barriers with those metals, seven of them Cr's, were then 0.77 eV off, or 0.43 without Cr on BN, which was 2.2 eV too low. Three more were stopped unfinished.", "properties": {"electron barrier": {"bar": "missed, with an error in a change of substrate of 0.63 eV, against a bar of 0.40 and 1.31 for predicting no change", "least_change_taken_as_resolved": "0.65 eV"}, "hole barrier": {"bar": "missed, with an error in a change of substrate of 0.80 eV, against a bar of 0.40 and 1.71 for predicting no change", "least_change_taken_as_resolved": "0.8 eV"}}, "failed": {"a barrier's change between two metals on one substrate": "an error of 0.44 eV, against a bar of 0.40 and 0.38 for predicting no change", "work of separation": "an error in a change of 1.04 J/m², against a bar of 0.45 and 0.54 for predicting no change"}}, "known_limit": "Against measurements of liquid metals on crystals with a gap, this method's works of separation did worse than predicting no change. They are those of ideal, clean faces, and can be many times the measured ones, above all on diamond, SiC and nitrides. Where our DFT code holds a lanthanide's 4f shell in the core, it uses pslibrary's PAW files with an added f projector. That projector was set by agreement with VASP, so a repeat in VASP isn't wholly independent.", "warnings": ["The 4f electrons of Er are held in the core, as for a trivalent atom, by pslibrary's PAW files with an added f projector that was set by agreement with VASP.", "Nothing tests how far the two crystals would react in time, or whether this interface could be grown. Other faces, endings or oxygen contents can give very different values."], "substrate": {"formula": "RbErO2", "space_group": "R-3m", "lattice_lengths_A": [3.425, 3.425, 19.4], "face": "(10-14)", "cells_in_the_ending": 1, "outer_planes_before_relaxing": "RbErO, O at 0.5 Å, RbErO at 2.7 Å", "on_the_relaxed_bare_face": "each element's outermost atom lies at a depth of 0.0 Å for Rb, 0.3 Å for O and 0.5 Å for Er", "hse06_gap_eV": 5.09, "r2scan_rvv10_gap_without_spin_orbit_coupling_eV": 4.09, "spin_orbit_coupling_included": true, "bare_ionisation_energy_eV": 4.7, "bare_electron_affinity_eV": -0.39}, "film": {"formula": "VIr3", "space_group": "Pm-3m", "lattice_lengths_A": [3.8, 3.8, 3.8], "face": "(110)", "cells_in_the_ending": 1, "outer_planes_before_relaxing": "Ir₂, VIr at 1.3 Å, Ir₂ at 2.7 Å", "on_the_relaxed_bare_face": "each element's outermost atom lies at a depth of 0.0 Å for Ir and 1.1 Å for V", "note": "The lattice lengths are the unstrained crystal's, and the bare levels the strained film's.", "bare_work_function_eV": 4.9}, "fit": "4 cells of VIr₃(110) on 3 of RbErO₂(10-14), with [001] along [20-2-1], in 77.9 Å² and 176 atoms; the film is strained by −0.3% and −4.4% in the plane and +0.8% along its normal", "values": {"electron_barrier_eV": 1.67, "hole_barrier_eV": 3.42, "work_of_separation_J_per_m2": 1.63, "shortest_distance_across_A": 2.11, "interface_dipole_eV": 3.62}, "standard_errors": {"work_of_separation_J_per_m2": 0.03, "electron_barrier_eV": 0.26, "hole_barrier_eV": 0.26, "interface_dipole_eV": 0.01, "shortest_distance_across_A": 0.13}, "definitions": {"electron_barrier_eV": "The substrate's conduction edge less the Fermi level.", "hole_barrier_eV": "The Fermi level less the substrate's valence edge.", "work_of_separation_J_per_m2": "The energy to part the interface into two relaxed slabs, with the film still strained.", "shortest_distance_across_A": "The shortest distance between an atom of the substrate and one of the film.", "interface_dipole_eV": "How far joining raises the film's levels against the substrate's, from where a common vacuum level puts them.", "standard_errors": "Rough allowances for tied endings, a field in a slab, charge in r²SCAN's bands or a semimetal's gap on the k-mesh. They aren't statistical, and leave out the method's own error."}, "search": ["the learned potential PET-MAD, with D3's dispersion, relaxed 32 placings of 2 pairs of endings, and has a work of separation of 1.63 J/m² for this one", "RbErO₂ ends, before relaxing and in one cell of its face, in RbErO, O at 0.5 Å, RbErO at 2.7 Å", "VIr₃ ends, before relaxing and in one cell of its face, in Ir₂, VIr at 1.3 Å, Ir₂ at 2.7 Å", "the potential has no spin, and was given Y in place of Er"], "other_endings": ["in the same DFT with VIr₃ ending in VIr, Ir₂ at 1.3 Å, VIr at 2.7 Å, which ranks 0.04 J/m² behind: electron barrier 1.15 eV, hole barrier 3.94 eV, dipole +3.64 eV and work of separation 1.58 J/m², with a bare work function of 4.40 eV for VIr₃ and V–O nearest across (its joined cell's furthest atom, of O, moved 0.61 Å; less sure, for a field in a slab and an unsettled relaxation)", "another pair of endings ties with the first, in this ranking or in the potential's alone, so its values could have come first"], "bonding": "shortest distance across 2.11 Å (Ir–O, the film's atom first); contacts within 1.17 times their covalent radii and 0.7 Å of both atoms' shortest: Ir–O 5.1 per nm² at 2.11–2.28 Å, Ir–Er 6.4 per nm² at 3.05–3.56 Å, Ir–Rb 3.9 per nm² at 3.14–3.59 Å, V–Er 2.6 per nm² at 3.50 Å, V–Rb 2.6 per nm² at 3.63 Å", "structure": {"cell_A": [[0.0, 7.58, 0.0], [-10.274, 0.0, 0.0], [0.0, 0.0, 46.08]], "symbols": "O Rb Er O O Rb Er O O Rb Er O O Rb Er O O Rb Er O O Rb Er O O Rb Er O O Rb Er O O Rb Er O O Rb Er O O Rb Er O O Rb Er O O Rb Er O O Rb Er O O Rb Er O O Rb Er O O Rb Er O O Rb Er O O Rb Er O O Rb Er O O Rb Er O O Rb Er O O Rb Er O O Rb Er O V Ir Ir Ir V Ir Ir Ir V Ir Ir Ir V Ir Ir Ir V Ir Ir Ir V Ir Ir Ir V Ir Ir Ir V Ir Ir Ir V Ir Ir Ir V Ir Ir Ir V Ir Ir Ir V Ir Ir Ir V Ir Ir Ir V Ir Ir Ir V Ir Ir Ir V Ir Ir Ir V Ir Ir Ir V Ir Ir Ir V Ir Ir Ir V Ir Ir Ir", "substrate_atoms": 96, "positions_from_the_learned_potential_A": [[-6.85, 6.59, 7.02], [-5.13, 4.24, 6.72], [-5.14, 0.4, 7.29], [-3.43, 1.97, 7.4], [-5.14, 0.58, 9.48], [-6.85, 5.8, 9.68], [-6.85, 2.12, 9.68], [-5.14, 3.58, 9.97], [-6.85, 2.15, 12.03], [-5.14, 7.42, 12.28], [-5.14, 3.63, 12.28], [-3.42, 5.11, 12.54], [-5.14, 3.7, 14.56], [-6.85, 1.39, 14.81], [-6.85, 5.18, 14.81], [-5.14, 6.66, 15.07], [-6.85, 5.25, 17.09], [-5.14, 2.94, 17.34], [-5.14, 6.73, 17.34], [-3.42, 0.63, 17.6], [-5.14, 6.8, 19.62], [-6.85, 4.49, 19.87], [-6.85, 0.7, 19.87], [-5.14, 2.18, 20.13], [-6.85, 0.76, 22.19], [-5.13, 6.05, 22.5], [-5.14, 2.27, 22.44], [-3.39, 3.76, 22.78], [-5.14, 2.37, 24.65], [-6.82, 0.02, 25.0], [-6.88, 3.71, 25.1], [-5.13, 5.29, 25.58], [-3.43, 6.59, 7.02], [-1.7, 4.24, 6.72], [-1.71, 0.4, 7.29], [-0.0, 1.97, 7.4], [-1.71, 0.58, 9.48], [-3.42, 5.8, 9.68], [-3.43, 2.12, 9.68], [-1.71, 3.58, 9.97], [-3.42, 2.15, 12.03], [-1.71, 7.42, 12.28], [-1.71, 3.63, 12.28], [-0.0, 5.11, 12.54], [-1.71, 3.7, 14.56], [-3.42, 1.39, 14.81], [-3.42, 5.18, 14.81], [-1.71, 6.66, 15.07], [-3.42, 5.25, 17.09], [-1.71, 2.94, 17.34], [-1.71, 6.73, 17.34], [-0.0, 0.63, 17.6], [-1.71, 6.8, 19.62], [-3.42, 4.49, 19.87], [-3.42, 0.7, 19.87], [-1.71, 2.18, 20.13], [-3.43, 0.76, 22.19], [-1.69, 6.03, 22.48], [-1.71, 2.23, 22.45], [-10.27, 3.7, 22.76], [-1.68, 2.24, 24.84], [-3.45, 0.03, 25.0], [-3.39, 3.71, 25.1], [-1.67, 5.28, 25.16], [-0.0, 6.59, 7.02], [-8.55, 4.24, 6.72], [-8.56, 0.4, 7.29], [-6.85, 1.97, 7.4], [-8.56, 0.58, 9.48], [-10.27, 5.8, 9.68], [-0.0, 2.12, 9.68], [-8.56, 3.58, 9.97], [-10.27, 2.15, 12.03], [-8.56, 7.42, 12.28], [-8.56, 3.63, 12.28], [-6.85, 5.11, 12.54], [-8.56, 3.7, 14.56], [-10.27, 1.39, 14.81], [-10.27, 5.18, 14.81], [-8.56, 6.66, 15.07], [-10.27, 5.25, 17.09], [-8.56, 2.94, 17.34], [-8.56, 6.73, 17.34], [-6.85, 0.63, 17.6], [-8.56, 6.8, 19.62], [-10.27, 4.49, 19.87], [-10.27, 0.7, 19.87], [-8.56, 2.18, 20.13], [-10.27, 0.76, 22.17], [-8.57, 6.02, 22.48], [-8.57, 2.23, 22.44], [-6.89, 3.76, 22.78], [-8.59, 2.24, 24.84], [-0.0, 7.56, 24.95], [-10.27, 3.75, 25.08], [-8.6, 5.28, 25.16], [-2.57, 3.74, 39.26], [-5.14, 3.75, 39.36], [-1.28, 5.64, 38.17], [-3.85, 5.64, 38.17], [-5.14, 3.74, 36.75], [-2.57, 3.75, 36.77], [-3.85, 5.64, 35.4], [-1.29, 5.64, 35.4], [-2.57, 3.74, 34.05], [-5.14, 3.75, 34.05], [-1.28, 5.64, 32.69], [-3.85, 5.64, 32.69], [-5.14, 3.74, 31.36], [-2.55, 3.75, 31.35], [-3.84, 5.66, 30.03], [-1.28, 5.66, 29.95], [-2.56, 3.78, 28.56], [-5.14, 3.73, 28.81], [-1.35, 5.57, 27.23], [-3.89, 5.58, 27.42], [-7.71, 3.74, 39.26], [-0.0, 3.75, 39.36], [-6.42, 5.64, 38.17], [-8.99, 5.64, 38.17], [-10.27, 3.74, 36.75], [-7.71, 3.75, 36.77], [-8.99, 5.64, 35.4], [-6.42, 5.64, 35.4], [-7.71, 3.74, 34.05], [-0.0, 3.75, 34.05], [-6.42, 5.64, 32.69], [-8.99, 5.64, 32.69], [-10.27, 3.73, 31.25], [-7.73, 3.75, 31.35], [-9.0, 5.66, 29.95], [-6.43, 5.66, 30.03], [-7.71, 3.78, 28.56], [-10.27, 3.76, 28.61], [-6.38, 5.58, 27.42], [-8.92, 5.57, 27.23], [-2.57, 7.53, 39.26], [-5.14, 7.54, 39.36], [-1.28, 1.85, 38.17], [-3.85, 1.85, 38.17], [-5.14, 7.53, 36.75], [-2.57, 7.54, 36.77], [-3.85, 1.85, 35.4], [-1.29, 1.85, 35.4], [-2.57, 7.53, 34.05], [-5.14, 7.54, 34.05], [-1.28, 1.85, 32.69], [-3.85, 1.85, 32.69], [-5.14, 7.53, 31.34], [-2.55, 7.53, 31.37], [-3.86, 1.83, 30.07], [-1.29, 1.83, 29.91], [-2.56, 7.47, 28.46], [-5.14, 7.54, 28.73], [-1.36, 1.93, 27.23], [-3.86, 1.88, 27.49], [-7.71, 7.53, 39.26], [-0.0, 7.54, 39.36], [-6.42, 1.85, 38.17], [-8.99, 1.85, 38.17], [-10.27, 7.53, 36.75], [-7.71, 7.54, 36.77], [-8.99, 1.85, 35.4], [-6.42, 1.85, 35.4], [-7.71, 7.53, 34.05], [-0.0, 7.54, 34.05], [-6.42, 1.85, 32.69], [-8.99, 1.85, 32.69], [-10.27, 7.55, 31.23], [-7.73, 7.53, 31.37], [-8.99, 1.83, 29.91], [-6.42, 1.83, 30.07], [-7.71, 7.47, 28.46], [-10.27, 7.52, 28.53], [-6.4, 1.88, 27.49], [-8.91, 1.93, 27.23]], "relaxed_positions_A": [[-6.85, 6.59, 7.02], [-5.13, 4.24, 6.72], [-5.14, 0.4, 7.29], [-3.43, 1.97, 7.4], [-5.14, 0.58, 9.48], [-6.85, 5.8, 9.68], [-6.85, 2.12, 9.68], [-5.14, 3.58, 9.97], [-6.85, 2.15, 12.03], [-5.14, 7.42, 12.28], [-5.14, 3.63, 12.28], [-3.42, 5.11, 12.54], [-5.14, 3.7, 14.56], [-6.85, 1.39, 14.81], [-6.85, 5.18, 14.81], [-5.14, 6.66, 15.07], [-6.85, 5.25, 17.09], [-5.14, 2.94, 17.34], [-5.14, 6.73, 17.34], [-3.42, 0.63, 17.6], [-5.14, 6.8, 19.62], [-6.85, 4.49, 19.87], [-6.85, 0.7, 19.87], [-5.14, 2.18, 20.13], [-6.85, 0.78, 22.14], [-5.14, 6.03, 22.45], [-5.14, 2.26, 22.41], [-3.4, 3.72, 22.74], [-5.14, 2.35, 24.62], [-6.84, 0.02, 24.87], [-6.89, 3.7, 25.02], [-5.14, 5.23, 25.44], [-3.43, 6.59, 7.02], [-1.7, 4.24, 6.72], [-1.71, 0.4, 7.29], [-0.0, 1.97, 7.4], [-1.71, 0.58, 9.48], [-3.42, 5.8, 9.68], [-3.43, 2.12, 9.68], [-1.71, 3.58, 9.97], [-3.42, 2.15, 12.03], [-1.71, 7.42, 12.28], [-1.71, 3.63, 12.28], [0.0, 5.11, 12.54], [-1.71, 3.7, 14.56], [-3.42, 1.39, 14.81], [-3.42, 5.18, 14.81], [-1.71, 6.66, 15.07], [-3.42, 5.25, 17.09], [-1.71, 2.94, 17.34], [-1.71, 6.73, 17.34], [0.0, 0.63, 17.6], [-1.71, 6.8, 19.62], [-3.42, 4.49, 19.87], [-3.42, 0.7, 19.87], [-1.71, 2.18, 20.13], [-3.43, 0.78, 22.14], [-1.69, 6.01, 22.43], [-1.71, 2.23, 22.41], [-10.27, 3.68, 22.71], [-1.68, 2.25, 24.73], [-3.43, 0.02, 24.87], [-3.38, 3.7, 25.02], [-1.66, 5.23, 25.07], [-0.0, 6.59, 7.02], [-8.55, 4.24, 6.72], [-8.56, 0.4, 7.29], [-6.85, 1.97, 7.4], [-8.56, 0.58, 9.48], [-10.27, 5.8, 9.68], [-0.0, 2.12, 9.68], [-8.56, 3.58, 9.97], [-10.27, 2.15, 12.03], [-8.56, 7.42, 12.28], [-8.56, 3.63, 12.28], [-6.85, 5.11, 12.54], [-8.56, 3.7, 14.56], [-10.27, 1.39, 14.81], [-10.27, 5.18, 14.81], [-8.56, 6.66, 15.07], [-10.27, 5.25, 17.09], [-8.56, 2.94, 17.34], [-8.56, 6.73, 17.34], [-6.85, 0.63, 17.6], [-8.56, 6.8, 19.62], [-10.27, 4.49, 19.87], [-10.27, 0.7, 19.87], [-8.56, 2.18, 20.13], [-10.27, 0.77, 22.13], [-8.58, 6.01, 22.43], [-8.57, 2.23, 22.41], [-6.87, 3.72, 22.74], [-8.59, 2.25, 24.73], [0.0, 7.56, 24.89], [-10.27, 3.73, 25.0], [-8.61, 5.23, 25.07], [-2.57, 3.72, 39.19], [-5.14, 3.72, 39.29], [-1.28, 5.61, 38.1], [-3.85, 5.61, 38.1], [-5.13, 3.72, 36.68], [-2.57, 3.72, 36.7], [-3.85, 5.61, 35.33], [-1.29, 5.61, 35.33], [-2.57, 3.72, 33.97], [-5.14, 3.72, 33.98], [-1.28, 5.61, 32.62], [-3.85, 5.61, 32.62], [-5.14, 3.71, 31.26], [-2.55, 3.72, 31.31], [-3.84, 5.63, 29.94], [-1.28, 5.62, 29.89], [-2.57, 3.76, 28.42], [-5.14, 3.71, 28.73], [-1.35, 5.54, 27.14], [-3.89, 5.57, 27.32], [-7.71, 3.72, 39.19], [0.0, 3.72, 39.29], [-6.42, 5.61, 38.1], [-8.99, 5.61, 38.1], [-10.27, 3.72, 36.68], [-7.71, 3.72, 36.7], [-8.99, 5.61, 35.33], [-6.42, 5.61, 35.33], [-7.7, 3.72, 33.97], [0.0, 3.72, 33.98], [-6.42, 5.61, 32.62], [-8.99, 5.61, 32.62], [-10.27, 3.7, 31.16], [-7.72, 3.72, 31.31], [-8.99, 5.62, 29.89], [-6.43, 5.63, 29.94], [-7.7, 3.76, 28.42], [-10.27, 3.73, 28.56], [-6.38, 5.57, 27.32], [-8.92, 5.54, 27.14], [-2.57, 7.51, 39.19], [-5.14, 7.51, 39.29], [-1.28, 1.82, 38.1], [-3.85, 1.82, 38.1], [-5.13, 7.51, 36.68], [-2.57, 7.51, 36.7], [-3.85, 1.82, 35.33], [-1.29, 1.82, 35.33], [-2.57, 7.51, 33.97], [-5.14, 7.51, 33.98], [-1.28, 1.82, 32.62], [-3.85, 1.82, 32.62], [-5.14, 7.51, 31.25], [-2.55, 7.51, 31.32], [-3.85, 1.82, 29.98], [-1.28, 1.81, 29.84], [-2.58, 7.44, 28.4], [-5.14, 7.52, 28.66], [-1.36, 1.91, 27.15], [-3.85, 1.85, 27.39], [-7.71, 7.51, 39.19], [0.0, 7.51, 39.29], [-6.42, 1.82, 38.1], [-8.99, 1.82, 38.1], [-10.27, 7.51, 36.68], [-7.71, 7.51, 36.7], [-8.99, 1.82, 35.33], [-6.42, 1.82, 35.33], [-7.7, 7.51, 33.97], [0.0, 7.51, 33.98], [-6.42, 1.82, 32.62], [-8.99, 1.82, 32.62], [-10.27, 7.52, 31.13], [-7.72, 7.51, 31.32], [-8.99, 1.81, 29.84], [-6.42, 1.82, 29.98], [-7.69, 7.44, 28.4], [-10.27, 7.49, 28.47], [-6.42, 1.85, 27.39], [-8.91, 1.91, 27.14]], "largest_force_eV_per_A": 0.059}, "run_times": ["structure search with the learned potential PET-MAD and D3 (176 atoms): 372 s on 16 vCPUs (AMD EPYC).", "r²SCAN+rVV10 potentials and edges of a bulk crystal in our DFT code (4 atoms): 5 s on 16 vCPUs (AMD EPYC).", "HSE06 band edges of a bulk crystal in our DFT code (4 atoms): 30 s on 16 vCPUs (Intel Xeon).", "r²SCAN+rVV10 relaxation of a slab in our DFT code, 2 runs (176 atoms): 3,656 to 4,241 s each on 16 vCPUs (AMD EPYC).", "r²SCAN+rVV10 single point of a slab in our DFT code (176 atoms): 2,864 s on 60 vCPUs (Intel Xeon).", "r²SCAN+rVV10 relaxation of a slab in our DFT code, 4 runs (80 to 176 atoms): 34 to 709 s each on 16 vCPUs (AMD EPYC, Intel Xeon).", "r²SCAN+rVV10 single point of a slab in our DFT code, 3 runs (80 to 96 atoms): 78 to 105 s each on 16 vCPUs (AMD EPYC, Intel Xeon).", "r²SCAN+rVV10 single point of a slab in our DFT code (176 atoms): 292 s on 60 vCPUs (Intel Xeon)."]}